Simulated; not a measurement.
{"series": "The ideal strength of B2 crystals in uniaxial strain normal to (1 1 1)", "what_changes": "the crystal", "about": "These values are gathered from the members' own records, and the series may have further members that aren't given here. A pair of members is compared in the methods that have both. The methods disagree on it if two put it in opposite orders, each by more than any stated margin, and it's otherwise too close to tell if one is within that margin. Signs are counted likewise. A percentage is null where the mean size is within the margin. Agreement between methods doesn't show that they're right.", "quantities": [{"quantity": "the peak stress, in GPa", "methods_and_checks": ["The ideal strength is the first peak of the true stress against the engineering strain, along a path that keeps the cell's periodicity and the symmetry that the load leaves. It is an upper bound for a crystal with no defects, and real ones usually fail far below it. Each functional followed its own path in VASP 6.6.1 (a patched build). Values of this sort haven't been checked against measurements."], "members": [{"member": "B2 CoAl", "note": "At the highest stress, r²SCAN has a state with moments of up to 1.02 μB that is 50.2 meV an atom lower. On the same structure its stress is about 30.5 GPa, against 37.0 without spin. That order isn't included.", "r2SCAN": 37.0, "PBEsol": 33.7, "RPBE": 29.2}, {"member": "B2 NiAl", "note": "In r²SCAN the path becomes unstable at about 12.1% strain and 25.1 GPa, which is 84% of its highest stress, by a soft phonon at q = (0.25, 0.25, -0.25). Beyond that the crystal would leave this path. It may fail there, or turn into a less symmetric form that carries more, which wasn't followed.", "r2SCAN": 29.8, "PBEsol": 27.7, "RPBE": 23.6}, {"member": "B2 RuAl", "note": "In r²SCAN the path becomes unstable at about 16.6% strain and 31.7 GPa, which is 95% of its highest stress, by a soft phonon at q = (0, 0.5, 0.5). Beyond that the crystal would leave this path. It may fail there, or turn into a less symmetric form that carries more, which wasn't followed. At the highest stress, r²SCAN has a state with moments of up to 0.33 μB that is 4.2 meV an atom lower. On the same structure its stress is about 34.0 GPa, against 33.4 without spin.", "r2SCAN": 33.4, "PBEsol": 33.0, "RPBE": 28.3}, {"member": "B2 RuSi", "note": "In r²SCAN the path becomes unstable at about 7.0% strain and 19.6 GPa, which is 58% of its highest stress, by a soft phonon at Γ. Beyond that the crystal would leave this path. It may fail there, or turn into a less symmetric form that carries more, which wasn't followed. In r²SCAN there is no peak. The stress hadn't clearly fallen at a strain of 72.0%, where the path was ended. Its highest was 33.7 GPa.", "PBEsol": 35.9, "RPBE": 30.5}], "agreement": {"margin": 0.2, "all methods": {"on_each_member's_sign": {"agree": 4, "disagree": 0}, "on_each_pair's_order": {"agree": 6, "disagree": 0}}, "RPBE against PBEsol": {"on_each_member's_sign": {"agree": 4, "disagree": 0}, "on_each_pair's_order": {"agree": 6, "disagree": 0}, "mean_difference": -4.67, "mean_absolute_difference_as_percent_of_the_mean_size": 14.4, "mean_absolute_difference_in_changes_between_members_as_percent_of_their_mean_size": 16.2}, "r2SCAN against PBEsol": {"on_each_member's_sign": {"agree": 3, "disagree": 0}, "on_each_pair's_order": {"agree": 3, "disagree": 0}, "mean_difference": 1.93, "mean_absolute_difference_as_percent_of_the_mean_size": 6.1, "mean_absolute_difference_in_changes_between_members_as_percent_of_their_mean_size": 48.3}}}, {"quantity": "the strain at the peak, in per cent", "methods_and_checks": ["The ideal strength is the first peak of the true stress against the engineering strain, along a path that keeps the cell's periodicity and the symmetry that the load leaves. It is an upper bound for a crystal with no defects, and real ones usually fail far below it. Each functional followed its own path in VASP 6.6.1 (a patched build). Values of this sort haven't been checked against measurements."], "members": [{"member": "B2 CoAl", "note": "At the highest stress, r²SCAN has a state with moments of up to 1.02 μB that is 50.2 meV an atom lower. On the same structure its stress is about 30.5 GPa, against 37.0 without spin. That order isn't included.", "r2SCAN": 27.0, "PBEsol": 27.0, "RPBE": 27.0}, {"member": "B2 NiAl", "note": "In r²SCAN the path becomes unstable at about 12.1% strain and 25.1 GPa, which is 84% of its highest stress, by a soft phonon at q = (0.25, 0.25, -0.25). Beyond that the crystal would leave this path. It may fail there, or turn into a less symmetric form that carries more, which wasn't followed.", "r2SCAN": 27.0, "PBEsol": 27.0, "RPBE": 27.0}, {"member": "B2 RuAl", "note": "In r²SCAN the path becomes unstable at about 16.6% strain and 31.7 GPa, which is 95% of its highest stress, by a soft phonon at q = (0, 0.5, 0.5). Beyond that the crystal would leave this path. It may fail there, or turn into a less symmetric form that carries more, which wasn't followed. At the highest stress, r²SCAN has a state with moments of up to 0.33 μB that is 4.2 meV an atom lower. On the same structure its stress is about 34.0 GPa, against 33.4 without spin.", "r2SCAN": 30.0, "PBEsol": 33.0, "RPBE": 33.0}, {"member": "B2 RuSi", "note": "In r²SCAN the path becomes unstable at about 7.0% strain and 19.6 GPa, which is 58% of its highest stress, by a soft phonon at Γ. Beyond that the crystal would leave this path. It may fail there, or turn into a less symmetric form that carries more, which wasn't followed. In r²SCAN there is no peak. The stress hadn't clearly fallen at a strain of 72.0%, where the path was ended. Its highest was 33.7 GPa.", "PBEsol": 48.0, "RPBE": 48.0}], "agreement": {"margin": 2.0, "all methods": {"on_each_member's_sign": {"agree": 4, "disagree": 0}, "on_each_pair's_order": {"agree": 5, "disagree": 0, "too_close_to_tell": 1}}, "RPBE against PBEsol": {"on_each_member's_sign": {"agree": 4, "disagree": 0}, "on_each_pair's_order": {"agree": 5, "disagree": 0, "too_close_to_tell": 1}, "mean_difference": 0.0, "mean_absolute_difference_as_percent_of_the_mean_size": 0.0, "mean_absolute_difference_in_changes_between_members_as_percent_of_their_mean_size": 0.0}, "r2SCAN against PBEsol": {"on_each_member's_sign": {"agree": 3, "disagree": 0}, "on_each_pair's_order": {"agree": 2, "disagree": 0, "too_close_to_tell": 1}, "mean_difference": -1.0, "mean_absolute_difference_as_percent_of_the_mean_size": 3.4, "mean_absolute_difference_in_changes_between_members_as_percent_of_their_mean_size": 50.0}}}]}